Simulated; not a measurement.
{"formula": "Y3Mg3NiPt2", "space_group": "P-62m", "property": "orbital make-up of the electronic states", "method": {"name": "r²SCAN, with Löwdin's projections of the states", "program": "our DFT code", "known_error": "In our tests on 61 crystals, our DFT code and VASP agreed within 0.05 eV on a centre and 1 point on a share nine times in ten, but another choice of orbitals often changes a share by 10 to 60% of itself, and typically moves a centre by 0.1 eV, or by 0.3 for an early metal's d and 0.7 for a metal's p."}, "notes": ["Our DFT code projects the states on free atoms' orbitals, made orthogonal by Löwdin's method, and our own script averages over energy, so counts and shares are approximate.", "A shell's centre is the mean energy of the middle 80% of its filled states, over all its element's atoms, and its marks are the means around their 10% and 90% points. Its count includes its share of the bonds, so a formally empty shell has one too.", "Energies are from the Fermi level, and states are counted down to −12 eV, or −17 for Y 4d. A shell may have gaps between its marks, so its centre is a mean and needn't be a level. Weight in a distant band can pull a mark far out, and the centre too.", "Densities of states are of both spins, and are converged to about 5%, except beside narrow peaks and in dips. Those at the Fermi level are averaged over about 0.1 eV, so beside a steep edge they take in its tail.", "The rest of the states lies in shells that aren't named, such as most elements' outer s, or in no orbital, as between the atoms. Most metals' empty p shells aren't projected on, so their neighbours' counts and shares take in part of that weight.", "The d shell of Y is wide enough to take in part of the neighbours' states, so its weight in the filled states and at the Fermi level can be too high.", "These states are calculated without spin–orbit coupling, which would split Pt 5d."], "values": {"filled_shells": {"Y 4d": {"electrons_per_atom": 2.2, "centre_eV": -2.37, "lower_mark_eV": -4.5, "upper_mark_eV": -0.2}, "Ni 3d": {"electrons_per_atom": 9.1, "centre_eV": -1.67, "lower_mark_eV": -2.1, "upper_mark_eV": -1.1}, "Pt 5d": {"electrons_per_atom": 9.1, "centre_eV": -3.6, "lower_mark_eV": -4.2, "upper_mark_eV": -2.7}}, "states_at_the_fermi_level_per_eV_per_atom": 0.85, "mean_states_per_eV_per_atom_in_ranges_from_the_fermi_level": {"−1.5 to 0 eV": 0.57, "−0.3 to 0 eV": 0.64, "0 to 0.3 eV": 0.82, "0 to 1.5 eV": 0.62}, "shares_at_the_fermi_level_percent": {"Y 4d": 52, "Ni 3d": 7, "Pt 5d": 4, "the rest": 37}, "states_at_the_fermi_level_per_eV_per_atom_of_its_element": {"Y 4d": 1.32, "Ni 3d": 0.56, "Pt 5d": 0.17}}, "structure": {"cell": {"a": 7.364, "c": 3.993}, "sites": [["Y", "3f", 0.4097, 0, 0], ["Mg", "3g", 0.7603, 0, 0.5], ["Ni", "1a", 0, 0, 0], ["Pt", "2d", "1/3", "2/3", 0.5]], "relaxed_in": "r²SCAN", "starting_structure": "a guess, made by putting other elements into another crystal's structure, and relaxing or resizing it with learned potentials"}, "ground_state": {"method": "r²SCAN", "program": "our DFT code", "energy_above_hull_meV_per_atom": 13, "magnetic_order": "none"}, "notes_on_the_results": {"notes": ["Within 1.5 eV of the Fermi level the density of states, per eV and atom and averaged over about 0.1 eV, is highest (1.31) at the lower end of that range. Within 1.5 eV of the Fermi level it is lowest (0.33) at −0.75 eV."]}, "run_times": {"this_property": ["Our DFT code, r²SCAN single point with density of states (9 atoms, 324 k-points, 2,057-point k-mesh for the density of states): 32 s on 16 vCPUs (AMD EPYC)."]}}